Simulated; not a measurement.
{"formula": "Gd6MoO12", "space_group": "R-3", "property": "orbital make-up of the electronic states", "method": {"name": "r²SCAN, with Löwdin's projections of the states", "program": "our DFT code", "known_error": "In our tests on 61 crystals, our DFT code and VASP agreed within 0.05 eV on a centre and 1 point on a share nine times in ten, but another choice of orbitals often changes a share by 10 to 60% of itself, and typically moves a centre by 0.1 eV, or by 0.3 for an early metal's d and 0.7 for a metal's p."}, "notes": ["Our DFT code projects the states on free atoms' orbitals, made orthogonal by Löwdin's method, and our own script averages over energy, so counts and shares are approximate.", "A shell's centre is the mean energy of the middle 80% of its filled states, over all its element's atoms, and its marks are the means around their 10% and 90% points. Its count includes its share of the bonds, so a formally empty shell has one too.", "What a shell has below the lowest energy that is counted, as in the 2s bands of N, O and F, is left out, so its count can be short.", "r²SCAN puts Gd's filled 4f states about 3 eV too high, and its empty ones too low.", "Energies are from the valence-band top, and states are counted down to −12 eV. A shell may have gaps between its marks, so its centre is a mean and needn't be a level. Weight in a distant band can pull a mark far out, and the centre too.", "The shares of the highest filled and the lowest empty state are means over any states that are degenerate with them. Those within 0.3 eV can differ, since a flatter band nearby can outweigh that state.", "The rest of the states lies in shells that aren't named, such as most elements' outer s, or in no orbital, as between the atoms. Most metals' empty p shells aren't projected on, so their neighbours' counts and shares take in part of that weight.", "The d shell of Gd is wide enough to take in part of the neighbours' states, so its weight in the filled states can be too high.", "These states are calculated without spin–orbit coupling, which would split Gd 4f.", "The remaining notes are on the crystal's structure and ground state.", "The gap in r²SCAN is typically 20 to 30% too narrow, by our tests.", "r²SCAN can choose the wrong magnetic order, or give one to a crystal that really has none."], "values": {"filled_shells": {"Gd 5d": {"electrons_per_atom": 1.2, "centre_eV": -2.37, "lower_mark_eV": -3.8, "upper_mark_eV": -1.0}, "Gd 4f": {"electrons_per_atom": 7.1, "centre_eV": -2.07, "lower_mark_eV": -2.5, "upper_mark_eV": -1.3}, "Mo 4d": {"electrons_per_atom": 3.3, "centre_eV": -4.47, "lower_mark_eV": -4.9, "upper_mark_eV": -3.2}, "O 2p": {"electrons_per_atom": 4.8, "centre_eV": -1.95, "lower_mark_eV": -3.9, "upper_mark_eV": -0.5}}, "shares_within_0.3_eV_of_the_valence_band_top_percent": {"O 2p": 79, "Gd 4f": 15, "Gd 5d": 3, "the rest": 3}, "shares_within_0.3_eV_of_the_conduction_band_bottom_percent": {"Mo 4d": 60, "O 2p": 29, "Gd 5d": 5, "Gd 4f": 1, "the rest": 5}, "shares_of_the_highest_filled_state_percent": {"O 2p": 80, "Gd 4f": 15, "Gd 5d": 2, "the rest": 3}, "shares_of_the_lowest_empty_state_percent": {"Mo 4d": 62, "O 2p": 25, "Gd 5d": 5, "Gd 4f": 1, "the rest": 6}}, "structure": {"cell": {"a": 9.885, "c": 9.473}, "sites": [["Gd", "18f", 0.0444, 0.2562, 0.6448], ["Mo", "3a", 0, 0, 0], ["O", "18f", 0.0342, 0.2243, 0.4014], ["O", "18f", 0.0391, 0.1812, 0.8895]], "relaxed_in": "r²SCAN", "starting_structure": "a guess, made by putting other elements into another crystal's structure, and relaxing or resizing it with learned potentials"}, "ground_state": {"method": "r²SCAN", "program": "our DFT code", "energy_above_hull_meV_per_atom": 0, "magnetic_order": "antiferromagnetic"}, "run_times": {"this_property": ["Our DFT code, r²SCAN single point with density of states (19 atoms, 4×4×4 k-mesh, 9×9×9 k-mesh for the density of states, spin-polarised): 3.1 min on 16 vCPUs (Intel Xeon)."]}}